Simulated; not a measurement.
{"series": "Ordered monolayers: R = benzyl; bare α-Al₂O₃(0001); 2.56 molecules per nm²", "what_changes": "the head", "about": "These values are gathered from the members' own records, and the series may have further members that aren't given here. A pair of members is compared in the methods that have both. The methods disagree on it if two put it in opposite orders, each by more than any stated margin, and it's otherwise too close to tell if one is within that margin. Signs are counted likewise. A percentage is null where the mean size is within the margin. Agreement between methods doesn't show that they're right.", "quantities": [{"quantity": "the energy of the equation, per molecule, in eV", "methods_and_checks": ["Plane-wave PAW DFT in VASP 6.6.1, at 0 K with no vibrations. rev-vdW-DF2 relaxed the structures, and r²SCAN+rVV10, optB88-vdW and BEEF-vdW are single points on those. These calculations missed our marks against measured monolayers, as their changes of work function are off by 69 to 87%, mostly too negative, and their energies are unchecked. A second, harder search of 55 random layers found a packing over 0.1 eV lower for 3 of them, by up to 0.3 eV (16%). It moved their changes of work function, which depend strongly on the packing, by about 0.14 eV (12%) on average, and by up to 1.6 eV."], "members": [{"member": "R–COOH → RCOO* + H*", "rev-vdW-DF2": -2.86, "r²SCAN+rVV10": -3.11, "optB88-vdW": -3.17, "BEEF-vdW": -2.32}, {"member": "R–PO(OH)₂ → RPO₃H* + H*", "note": "Protons moved as it relaxed. In each cell the molecules have given 2 to the face, where by the equation they give 1. The values are of the relaxed structure. One of the face's Al has moved by 2.0 Å under the layer, and the values include that change of the face.", "rev-vdW-DF2": -4.71, "r²SCAN+rVV10": -5.01, "optB88-vdW": -5.0, "BEEF-vdW": -4.3}, {"member": "R–SH → RS* + H*", "rev-vdW-DF2": -2.27, "r²SCAN+rVV10": -2.45, "optB88-vdW": -2.51, "BEEF-vdW": -1.82}], "agreement": {"margin": 0.1, "all methods": {"on_each_member's_sign": {"agree": 3, "disagree": 0}, "on_each_pair's_order": {"agree": 3, "disagree": 0}}, "r²SCAN+rVV10 against rev-vdW-DF2": {"on_each_member's_sign": {"agree": 3, "disagree": 0}, "on_each_pair's_order": {"agree": 3, "disagree": 0}, "mean_difference": -0.243, "mean_absolute_difference_as_percent_of_the_mean_size": 7.4, "mean_absolute_difference_in_changes_between_members_as_percent_of_their_mean_size": 4.9}, "optB88-vdW against rev-vdW-DF2": {"on_each_member's_sign": {"agree": 3, "disagree": 0}, "on_each_pair's_order": {"agree": 3, "disagree": 0}, "mean_difference": -0.28, "mean_absolute_difference_as_percent_of_the_mean_size": 8.5, "mean_absolute_difference_in_changes_between_members_as_percent_of_their_mean_size": 2.9}, "BEEF-vdW against rev-vdW-DF2": {"on_each_member's_sign": {"agree": 3, "disagree": 0}, "on_each_pair's_order": {"agree": 3, "disagree": 0}, "mean_difference": 0.467, "mean_absolute_difference_as_percent_of_the_mean_size": 14.2, "mean_absolute_difference_in_changes_between_members_as_percent_of_their_mean_size": 5.3}}}, {"quantity": "the change of work function, in eV", "methods_and_checks": ["Plane-wave PAW DFT in VASP 6.6.1, at 0 K with no vibrations. rev-vdW-DF2 relaxed the structures, and r²SCAN+rVV10, optB88-vdW and BEEF-vdW are single points on those. These calculations missed our marks against measured monolayers, as their changes of work function are off by 69 to 87%, mostly too negative, and their energies are unchecked. A second, harder search of 55 random layers found a packing over 0.1 eV lower for 3 of them, by up to 0.3 eV (16%). It moved their changes of work function, which depend strongly on the packing, by about 0.14 eV (12%) on average, and by up to 1.6 eV."], "members": [{"member": "R–COOH → RCOO* + H*", "rev-vdW-DF2": -1.44, "r²SCAN+rVV10": -1.42, "optB88-vdW": -1.44, "BEEF-vdW": -1.39}, {"member": "R–PO(OH)₂ → RPO₃H* + H*", "note": "Protons moved as it relaxed. In each cell the molecules have given 2 to the face, where by the equation they give 1. The values are of the relaxed structure. One of the face's Al has moved by 2.0 Å under the layer, and the values include that change of the face.", "rev-vdW-DF2": -0.18, "r²SCAN+rVV10": -0.1, "optB88-vdW": -0.18, "BEEF-vdW": -0.1}, {"member": "R–SH → RS* + H*", "rev-vdW-DF2": -0.94, "r²SCAN+rVV10": -0.91, "optB88-vdW": -0.94, "BEEF-vdW": -0.9}], "agreement": {"margin": 0.3, "all methods": {"on_each_member's_sign": {"agree": 2, "disagree": 0, "too_close_to_tell": 1}, "on_each_pair's_order": {"agree": 3, "disagree": 0}}, "r²SCAN+rVV10 against rev-vdW-DF2": {"on_each_member's_sign": {"agree": 2, "disagree": 0, "too_close_to_tell": 1}, "on_each_pair's_order": {"agree": 3, "disagree": 0}, "mean_difference": 0.0433, "mean_absolute_difference_as_percent_of_the_mean_size": 5.1, "mean_absolute_difference_in_changes_between_members_as_percent_of_their_mean_size": 4.8}, "optB88-vdW against rev-vdW-DF2": {"on_each_member's_sign": {"agree": 2, "disagree": 0, "too_close_to_tell": 1}, "on_each_pair's_order": {"agree": 3, "disagree": 0}, "mean_difference": 0.0, "mean_absolute_difference_as_percent_of_the_mean_size": 0.0, "mean_absolute_difference_in_changes_between_members_as_percent_of_their_mean_size": 0.0}, "BEEF-vdW against rev-vdW-DF2": {"on_each_member's_sign": {"agree": 2, "disagree": 0, "too_close_to_tell": 1}, "on_each_pair's_order": {"agree": 3, "disagree": 0}, "mean_difference": 0.0567, "mean_absolute_difference_as_percent_of_the_mean_size": 6.6, "mean_absolute_difference_in_changes_between_members_as_percent_of_their_mean_size": 3.2}}}]}